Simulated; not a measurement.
{"material": "Pnnm OsAs₂(010) on Pm-3m CsCl(110)", "family": "junctions of semiconductors and insulators", "design": {"substrate": "CsCl", "film": "OsAs2", "fit": 1}, "method": "One abrupt interface between two stoichiometric slabs in vacuum, at 0 K, with the film strained to the substrate. Indices are on the axes of each space group's standard setting. Each crystal was relaxed beforehand in r²SCAN+rVV10 in VASP. The learned potential PET-MAD ranked its faces and endings, and with D3 chose the arrangement, and but for magnetic metals and some other magnets set the film's thinning and inner displacements and each slab's far face, which DFT holds as they are. r²SCAN+rVV10 in our DFT code (PAW, 480 eV, dipole correction) relaxed up to 6 Å on each side of the interface, and the same atoms of each slab alone, for up to three pairs of endings. The values are those of the pair with the highest work of separation less the cost of its two cuts, which is the potential's less what the bare slabs gain in DFT. Band edges are those of the unstrained bulk crystals in HSE06, plus any spin–orbit shift from r²SCAN in VASP, lined up by the atoms' potentials in each slab's middle, and followed to the interface along any field there.", "check_against_measurements": {"summary": "The valence offsets were compared with published measurements on 103 pairs, whatever face was measured, and the conduction offsets on 40, many of them derived from measured gaps. They were 0.91 and 0.93 eV off (root mean square). Half of the valence offsets were within 0.38 eV, but 19 missed by over 1 eV, and the worst by 3.9 eV. Sorted afterwards, those with a face that is said to be made neutral by a partly filled plane, or with a warning of a field, did no better than predicting no change, and those with a gap of over 6 eV were about 1.2 eV off. The work and the dipole are unchecked. About a fifth of the library was added after this comparison: most of its magnets, ordered alloys and semimetals, every crystal of over 24 atoms, and those with Pr, Nd or a noble gas.", "properties": {"valence offset": {"bar": "missed, with a mean error in a change of 0.92 eV, against a bar of 0.35 and 1.76 for predicting no change", "least_change_taken_as_resolved": "0.95 eV"}, "conduction offset": {"bar": "missed, with a mean error in a change of 0.70 eV, against a bar of 0.35 and 1.42 for predicting no change", "least_change_taken_as_resolved": "0.95 eV"}}}, "warnings": ["Nothing tests how far the two crystals would react in time, or whether this interface could be grown. Other faces, endings or oxygen contents can give very different values."], "substrate": {"formula": "CsCl", "space_group": "Pm-3m", "lattice_lengths_A": [4.092, 4.092, 4.092], "face": "(110)", "cells_in_the_ending": 1, "outer_planes_before_relaxing": "CsCl, CsCl at 2.9 Å", "on_the_relaxed_bare_face": "each element's outermost atom lies at a depth of 0.0 Å for Cs and 0.0 Å for Cl", "hse06_gap_eV": 6.59, "r2scan_rvv10_gap_without_spin_orbit_coupling_eV": 5.82, "spin_orbit_coupling_included": true, "bare_ionisation_energy_eV": 6.46, "bare_electron_affinity_eV": -0.12}, "film": {"formula": "OsAs2", "space_group": "Pnnm", "lattice_lengths_A": [5.411, 6.197, 3.027], "face": "(010)", "cells_in_the_ending": 1, "outer_planes_before_relaxing": "As, Os at 0.8 Å, As at 1.7 Å", "on_the_relaxed_bare_face": "each element's outermost atom lies at a depth of 0.0 Å for As and 1.1 Å for Os", "note": "The lattice lengths are the unstrained crystal's, and the bare levels the strained film's.", "hse06_gap_eV": 1.25, "r2scan_rvv10_gap_without_spin_orbit_coupling_eV": 0.81, "spin_orbit_coupling_included": true, "bare_ionisation_energy_eV": 5.84, "bare_electron_affinity_eV": 4.59}, "fit": "6 cells of OsAs₂(010) on 4 of CsCl(110), with [001] along [1-10], in 94.7 Å² and 200 atoms; the film is strained by +0.8% and −4.4% in the plane and +0.4% along its normal", "values": {"valence_offset_eV": 1.29, "conduction_offset_eV": -4.05, "work_of_separation_J_per_m2": 0.28, "shortest_distance_across_A": 3.64, "interface_dipole_eV": 0.66, "alignment": "straddling (type I), with the lower conduction edge in OsAs₂ and the higher valence edge in OsAs₂"}, "standard_errors": {}, "definitions": {"valence_offset_eV": "The film's valence edge less the substrate's.", "conduction_offset_eV": "The film's conduction edge less the substrate's.", "work_of_separation_J_per_m2": "The energy to part the interface into two relaxed slabs, with the film still strained.", "shortest_distance_across_A": "The shortest distance between an atom of the substrate and one of the film.", "interface_dipole_eV": "How far joining raises the film's levels against the substrate's, from where a common vacuum level puts them."}, "search": ["the learned potential PET-MAD, with D3's dispersion, relaxed 32 placings, and has a work of separation of 0.31 J/m² for this one", "CsCl ends, before relaxing and in one cell of its face, in CsCl, CsCl at 2.9 Å", "OsAs₂ ends, before relaxing and in one cell of its face, in As, Os at 0.8 Å, As at 1.7 Å"], "other_endings": [], "bonding": "shortest distance across 3.64 Å (As–Cl, the film's atom first); contacts within 1.17 times their covalent radii and 0.7 Å of both atoms' shortest: As–Cs 8.4 per nm² at 3.65–4.16 Å, Os–Cs 1.1 per nm² at 4.28 Å", "structure": {"cell_A": [[0.0, 5.788, 0.0], [-16.37, 0.0, 0.0], [0.0, 0.0, 57.6]], "symbols": "Cs Cl Cs Cl Cs Cl Cs Cl Cs Cl Cs Cl Cs Cl Cs Cl Cs Cl Cs Cl Cs Cl Cs Cl Cs Cl Cs Cl Cs Cl Cs Cl Cs Cl Cs Cl Cs Cl Cs Cl Cs Cl Cs Cl Cs Cl Cs Cl Cs Cl Cs Cl Cs Cl Cs Cl As Os As As Os As As Os As As Os As As Os As As Os As As Os As As Os As As Os As As Os As As Os As As Os As As Os As As Os As As Os As As Os As As Os As As Os As As Os As As Os As As Os As As Os As As Os As As Os As As Os As As Os As As Os As As Os As As Os As As Os As As Os As As Os As As Os As As Os As As Os As As Os As As Os As As Os As As Os As As Os As As Os As As Os As As Os As As Os As As Os As As Os As As Os As As Os As", "substrate_atoms": 56, "positions_from_the_learned_potential_A": [[-12.27, 5.79, 6.68], [-10.23, 2.89, 6.7], [-12.27, 2.9, 9.57], [-10.23, 0.0, 9.55], [-12.28, 0.0, 12.48], [-10.23, 2.89, 12.48], [-12.28, 2.89, 15.38], [-10.23, 0.0, 15.38], [-12.28, 0.0, 18.27], [-10.23, 2.89, 18.27], [-12.29, 2.89, 21.25], [-10.23, 5.78, 21.13], [-12.26, 5.78, 24.02], [-10.19, 2.89, 24.07], [-8.18, 5.79, 6.68], [-6.14, 2.89, 6.7], [-8.18, 2.9, 9.57], [-6.14, 0.0, 9.55], [-8.18, 0.0, 12.48], [-6.14, 2.89, 12.48], [-8.18, 2.89, 15.38], [-6.14, 0.0, 15.38], [-8.18, 0.0, 18.27], [-6.14, 2.89, 18.27], [-8.17, 2.89, 21.21], [-6.14, 5.78, 21.13], [-8.15, 5.79, 23.99], [-6.09, 2.89, 23.97], [-4.09, 5.79, 6.68], [-2.05, 2.89, 6.7], [-4.08, 2.9, 9.57], [-2.05, 0.0, 9.55], [-4.09, 0.0, 12.48], [-2.05, 2.89, 12.48], [-4.09, 2.89, 15.38], [-2.05, 0.0, 15.38], [-4.09, 0.0, 18.27], [-2.05, 2.89, 18.27], [-4.08, 2.89, 21.19], [-2.03, 5.78, 21.17], [-4.13, 5.78, 24.18], [-2.11, 2.89, 23.94], [-16.37, 5.79, 6.68], [-14.32, 2.89, 6.7], [-16.36, 2.9, 9.57], [-14.33, 0.0, 9.55], [0.0, 0.0, 12.48], [-14.32, 2.89, 12.48], [0.0, 2.89, 15.38], [-14.32, 0.0, 15.38], [0.0, 0.0, 18.27], [-14.32, 2.89, 18.27], [-0.01, 2.89, 21.24], [-14.31, 5.78, 21.17], [-0.05, 5.79, 24.19], [-14.39, 2.89, 24.12], [-4.61, 2.87, 50.92], [-6.33, 4.32, 49.87], [-8.19, 2.87, 49.19], [-5.49, 4.32, 47.7], [-9.12, 2.87, 46.88], [-7.33, 4.32, 46.04], [-4.58, 2.88, 44.62], [-6.4, 4.31, 43.78], [-8.22, 2.86, 42.95], [-5.49, 4.3, 41.5], [-9.13, 2.87, 40.67], [-7.32, 4.33, 39.83], [-4.58, 2.88, 38.39], [-6.4, 4.31, 37.56], [-8.22, 2.86, 36.72], [-5.49, 4.3, 35.28], [-9.13, 2.87, 34.45], [-7.32, 4.33, 33.61], [-4.6, 2.88, 32.18], [-6.4, 4.32, 31.35], [-8.22, 2.88, 30.52], [-5.46, 4.32, 29.04], [-9.06, 2.88, 28.35], [-7.35, 4.33, 27.33], [-15.53, 2.87, 50.92], [-0.87, 4.32, 49.87], [-2.73, 2.87, 49.19], [-0.04, 4.32, 47.7], [-3.67, 2.87, 46.88], [-1.88, 4.32, 46.04], [-15.5, 2.88, 44.62], [-0.94, 4.31, 43.78], [-2.76, 2.86, 42.95], [-0.03, 4.3, 41.5], [-3.68, 2.87, 40.67], [-1.86, 4.33, 39.83], [-15.5, 2.88, 38.39], [-0.94, 4.31, 37.56], [-2.76, 2.86, 36.72], [-0.03, 4.3, 35.28], [-3.68, 2.87, 34.45], [-1.86, 4.33, 33.61], [-15.52, 2.87, 32.19], [-0.94, 4.32, 31.35], [-2.77, 2.87, 30.52], [-0.01, 4.32, 29.04], [-3.6, 2.88, 28.34], [-1.89, 4.33, 27.31], [-10.07, 2.87, 50.92], [-11.79, 4.32, 49.87], [-13.65, 2.87, 49.19], [-10.95, 4.32, 47.7], [-14.58, 2.87, 46.88], [-12.79, 4.32, 46.04], [-10.04, 2.88, 44.62], [-11.86, 4.31, 43.78], [-13.67, 2.86, 42.95], [-10.95, 4.3, 41.5], [-14.59, 2.87, 40.67], [-12.77, 4.33, 39.83], [-10.04, 2.88, 38.39], [-11.86, 4.31, 37.56], [-13.67, 2.86, 36.72], [-10.95, 4.3, 35.28], [-14.59, 2.87, 34.45], [-12.77, 4.33, 33.61], [-10.06, 2.87, 32.19], [-11.85, 4.32, 31.35], [-13.68, 2.88, 30.53], [-10.92, 4.32, 29.04], [-14.52, 2.87, 28.35], [-12.8, 4.32, 27.33], [-4.61, 5.77, 50.92], [-6.33, 1.42, 49.87], [-8.19, 5.77, 49.19], [-5.49, 1.43, 47.7], [-9.12, 5.77, 46.88], [-7.33, 1.43, 46.04], [-4.58, 5.77, 44.62], [-6.4, 1.42, 43.78], [-8.22, 5.75, 42.95], [-5.49, 1.41, 41.5], [-9.13, 5.76, 40.67], [-7.32, 1.44, 39.83], [-4.58, 5.77, 38.39], [-6.4, 1.42, 37.56], [-8.22, 5.75, 36.72], [-5.49, 1.41, 35.28], [-9.13, 5.76, 34.45], [-7.32, 1.44, 33.61], [-4.61, 5.77, 32.19], [-6.4, 1.43, 31.35], [-8.22, 5.77, 30.54], [-5.46, 1.43, 29.04], [-9.06, 5.77, 28.38], [-7.35, 1.43, 27.33], [-15.53, 5.77, 50.92], [-0.87, 1.42, 49.87], [-2.73, 5.77, 49.19], [-0.04, 1.43, 47.7], [-3.67, 5.77, 46.88], [-1.88, 1.43, 46.04], [-15.5, 5.77, 44.62], [-0.94, 1.42, 43.78], [-2.76, 5.75, 42.95], [-0.03, 1.41, 41.5], [-3.68, 5.76, 40.67], [-1.86, 1.44, 39.83], [-15.5, 5.77, 38.39], [-0.94, 1.42, 37.56], [-2.76, 5.75, 36.72], [-0.03, 1.41, 35.28], [-3.68, 5.76, 34.45], [-1.86, 1.44, 33.61], [-15.52, 5.77, 32.19], [-0.94, 1.43, 31.35], [-2.77, 5.77, 30.54], [-0.01, 1.42, 29.04], [-3.6, 5.77, 28.38], [-1.89, 1.43, 27.31], [-10.07, 5.77, 50.92], [-11.79, 1.42, 49.87], [-13.65, 5.77, 49.19], [-10.95, 1.43, 47.7], [-14.58, 5.77, 46.88], [-12.79, 1.43, 46.04], [-10.04, 5.77, 44.62], [-11.86, 1.42, 43.78], [-13.67, 5.75, 42.95], [-10.95, 1.41, 41.5], [-14.59, 5.76, 40.67], [-12.77, 1.44, 39.83], [-10.04, 5.77, 38.39], [-11.86, 1.42, 37.56], [-13.67, 5.75, 36.72], [-10.95, 1.41, 35.28], [-14.59, 5.76, 34.45], [-12.77, 1.44, 33.61], [-10.07, 5.77, 32.19], [-11.85, 1.43, 31.35], [-13.68, 5.77, 30.54], [-10.92, 1.43, 29.04], [-14.51, 5.77, 28.37], [-12.8, 1.44, 27.33]], "relaxed_positions_A": [[-12.27, 5.79, 6.68], [-10.23, 2.89, 6.7], [-12.27, 2.9, 9.57], [-10.23, 0.0, 9.55], [-12.28, 0.0, 12.48], [-10.23, 2.89, 12.48], [-12.28, 2.89, 15.38], [-10.23, 0.0, 15.38], [-12.28, 0.0, 18.27], [-10.23, 2.89, 18.27], [-12.29, 2.89, 21.23], [-10.24, 5.79, 21.16], [-12.24, 5.78, 23.98], [-10.17, 2.89, 24.28], [-8.18, 5.79, 6.68], [-6.14, 2.89, 6.7], [-8.18, 2.9, 9.57], [-6.14, 0.0, 9.55], [-8.18, 0.0, 12.48], [-6.14, 2.89, 12.48], [-8.18, 2.89, 15.38], [-6.14, 0.0, 15.38], [-8.18, 0.0, 18.27], [-6.14, 2.89, 18.27], [-8.17, 2.89, 21.18], [-6.14, 5.79, 21.15], [-8.15, 5.78, 23.96], [-6.09, 2.89, 23.96], [-4.09, 5.79, 6.68], [-2.05, 2.89, 6.7], [-4.08, 2.9, 9.57], [-2.05, 0.0, 9.55], [-4.09, 0.0, 12.48], [-2.05, 2.89, 12.48], [-4.09, 2.89, 15.38], [-2.05, 0.0, 15.38], [-4.09, 0.0, 18.27], [-2.05, 2.89, 18.27], [-4.09, 2.89, 21.15], [-2.04, 5.78, 21.19], [-4.12, 5.78, 24.09], [-2.11, 2.89, 23.94], [-16.37, 5.79, 6.68], [-14.32, 2.89, 6.7], [-16.36, 2.9, 9.57], [-14.33, 0.0, 9.55], [0.0, 0.0, 12.48], [-14.32, 2.89, 12.48], [0.0, 2.89, 15.38], [-14.32, 0.0, 15.38], [0.0, 0.0, 18.27], [-14.32, 2.89, 18.27], [-0.01, 2.89, 21.21], [-14.32, 5.78, 21.21], [-0.05, 5.78, 24.12], [-14.39, 2.89, 24.25], [-4.61, 2.88, 50.89], [-6.33, 4.32, 49.84], [-8.19, 2.87, 49.16], [-5.49, 4.32, 47.67], [-9.12, 2.87, 46.85], [-7.33, 4.32, 46.01], [-4.59, 2.88, 44.59], [-6.4, 4.31, 43.75], [-8.22, 2.86, 42.92], [-5.49, 4.31, 41.48], [-9.13, 2.87, 40.64], [-7.32, 4.33, 39.81], [-4.59, 2.88, 38.37], [-6.4, 4.31, 37.53], [-8.22, 2.86, 36.7], [-5.49, 4.31, 35.25], [-9.13, 2.87, 34.42], [-7.32, 4.33, 33.59], [-4.6, 2.88, 32.15], [-6.4, 4.32, 31.32], [-8.21, 2.88, 30.48], [-5.49, 4.32, 29.01], [-9.06, 2.88, 28.31], [-7.33, 4.33, 27.28], [-15.53, 2.88, 50.89], [-0.87, 4.32, 49.84], [-2.74, 2.87, 49.16], [-0.04, 4.32, 47.67], [-3.67, 2.87, 46.85], [-1.88, 4.32, 46.01], [-15.5, 2.88, 44.59], [-0.95, 4.31, 43.75], [-2.76, 2.86, 42.92], [-0.03, 4.31, 41.48], [-3.68, 2.87, 40.64], [-1.86, 4.33, 39.81], [-15.5, 2.88, 38.37], [-0.95, 4.31, 37.53], [-2.76, 2.86, 36.7], [-0.03, 4.31, 35.25], [-3.68, 2.87, 34.42], [-1.86, 4.33, 33.59], [-15.52, 2.87, 32.15], [-0.95, 4.32, 31.32], [-2.75, 2.88, 30.49], [-0.03, 4.32, 29.01], [-3.6, 2.88, 28.32], [-1.88, 4.33, 27.27], [-10.07, 2.88, 50.89], [-11.79, 4.32, 49.84], [-13.65, 2.87, 49.16], [-10.95, 4.32, 47.67], [-14.58, 2.87, 46.85], [-12.79, 4.32, 46.01], [-10.04, 2.88, 44.59], [-11.86, 4.31, 43.75], [-13.67, 2.86, 42.92], [-10.95, 4.31, 41.48], [-14.59, 2.87, 40.64], [-12.77, 4.33, 39.81], [-10.04, 2.88, 38.37], [-11.86, 4.31, 37.53], [-13.67, 2.86, 36.7], [-10.95, 4.31, 35.25], [-14.59, 2.87, 34.42], [-12.77, 4.33, 33.59], [-10.06, 2.88, 32.15], [-11.86, 4.32, 31.32], [-13.67, 2.88, 30.49], [-10.95, 4.32, 29.01], [-14.52, 2.88, 28.32], [-12.78, 4.32, 27.28], [-4.61, 5.77, 50.89], [-6.33, 1.43, 49.84], [-8.19, 5.77, 49.16], [-5.49, 1.43, 47.67], [-9.12, 5.77, 46.85], [-7.33, 1.43, 46.01], [-4.59, 5.78, 44.59], [-6.4, 1.42, 43.75], [-8.22, 5.75, 42.92], [-5.49, 1.41, 41.48], [-9.13, 5.76, 40.64], [-7.32, 1.44, 39.81], [-4.59, 5.78, 38.37], [-6.4, 1.42, 37.53], [-8.22, 5.75, 36.7], [-5.49, 1.41, 35.25], [-9.13, 5.76, 34.42], [-7.32, 1.44, 33.59], [-4.61, 5.77, 32.16], [-6.4, 1.43, 31.32], [-8.21, 5.77, 30.5], [-5.49, 1.43, 29.01], [-9.07, 5.77, 28.35], [-7.33, 1.42, 27.29], [-15.53, 5.77, 50.89], [-0.87, 1.43, 49.84], [-2.74, 5.77, 49.16], [-0.04, 1.43, 47.67], [-3.67, 5.77, 46.85], [-1.88, 1.43, 46.01], [-15.5, 5.78, 44.59], [-0.95, 1.42, 43.75], [-2.76, 5.75, 42.92], [-0.03, 1.41, 41.48], [-3.68, 5.76, 40.64], [-1.86, 1.44, 39.81], [-15.5, 5.78, 38.37], [-0.95, 1.42, 37.53], [-2.76, 5.75, 36.7], [-0.03, 1.41, 35.25], [-3.68, 5.76, 34.42], [-1.86, 1.44, 33.59], [-15.52, 5.77, 32.16], [-0.94, 1.43, 31.32], [-2.76, 5.77, 30.5], [-0.03, 1.43, 29.01], [-3.61, 5.77, 28.34], [-1.88, 1.42, 27.28], [-10.07, 5.77, 50.89], [-11.79, 1.43, 49.84], [-13.65, 5.77, 49.16], [-10.95, 1.43, 47.67], [-14.58, 5.77, 46.85], [-12.79, 1.43, 46.01], [-10.04, 5.78, 44.59], [-11.86, 1.42, 43.75], [-13.67, 5.75, 42.92], [-10.95, 1.41, 41.48], [-14.59, 5.76, 40.64], [-12.77, 1.44, 39.81], [-10.04, 5.78, 38.37], [-11.86, 1.42, 37.53], [-13.67, 5.75, 36.7], [-10.95, 1.41, 35.25], [-14.59, 5.76, 34.42], [-12.77, 1.44, 33.59], [-10.07, 5.77, 32.16], [-11.86, 1.43, 31.32], [-13.67, 5.77, 30.5], [-10.95, 1.43, 29.01], [-14.52, 5.77, 28.34], [-12.79, 1.43, 27.29]], "largest_force_eV_per_A": 0.056}, "run_times": ["structure search with the learned potential PET-MAD and D3 (200 atoms): 401 s on 16 vCPUs (AMD EPYC).", "r²SCAN+rVV10 potentials and edges of a bulk crystal in our DFT code, 2 runs (2 to 6 atoms): 5 to 11 s each on 16 vCPUs (AMD EPYC, Intel Xeon).", "HSE06 band edges of a bulk crystal in our DFT code, 2 runs (2 to 6 atoms): 5 to 9 s each on 16 vCPUs (AMD EPYC).", "r²SCAN+rVV10 relaxation of a slab in our DFT code, 3 runs (56 to 200 atoms): 65 to 1,440 s each on 16 vCPUs (Intel Xeon).", "r²SCAN+rVV10 single point of a slab in our DFT code, 3 runs (56 to 200 atoms): 67 to 512 s each on 16 vCPUs (Intel Xeon)."]}